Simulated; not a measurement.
{"material": "F-43m InP(100) on Pnnm FeSe₂(101)", "family": "junctions of semiconductors and insulators", "design": {"substrate": "FeSe2", "film": "InP", "fit": 1}, "method": "One abrupt interface between two stoichiometric slabs in vacuum, at 0 K, with the film strained to the substrate. Indices are on the axes of each space group's standard setting. Each crystal was relaxed beforehand in r²SCAN+rVV10 in VASP. The learned potential PET-MAD ranked its faces and endings, and with D3 chose the arrangement, and but for magnetic metals and some other magnets set the film's thinning and inner displacements and each slab's far face, which DFT holds as they are. r²SCAN+rVV10 in our DFT code (PAW, 480 eV, dipole correction) relaxed up to 6 Å on each side of the interface, and the same atoms of each slab alone, for up to three pairs of endings. The values are those of the pair whose joined cell has the lowest energy in that DFT, once their unlike far faces are allowed for. The joined cells have the same atoms, and what one far face costs more than another is taken from single points of the same method, on slabs as wide as one repeat of the ending, which have those far faces, as the potential relaxed them, under the same top. Band edges are those of the unstrained bulk crystals in HSE06, plus any spin–orbit shift, lined up by the atoms' potentials in each slab's middle, and followed to the interface along any field there. The spin–orbit shifts of FeSe₂ and InP are from r²SCAN in VASP.", "check_against_measurements": {"summary": "The valence offsets were compared with published measurements on 103 pairs, whatever face was measured, and the conduction offsets on 40, many of them derived from measured gaps. They were 0.91 and 0.93 eV off (root mean square). Half of the valence offsets were within 0.38 eV, but 19 missed by over 1 eV, and the worst by 3.9 eV. Sorted afterwards, those with a face that is said to be made neutral by a partly filled plane, or with a warning of a field, did no better than predicting no change, and those with a gap of over 6 eV were about 1.2 eV off. The work and the dipole are unchecked. About a fifth of the library was added after this comparison: most of its magnets, ordered alloys and semimetals, every crystal of over 24 atoms, and those with Pr, Nd or a noble gas.", "properties": {"valence offset": {"bar": "missed, with a mean error in a change of 0.92 eV, against a bar of 0.35 and 1.76 for predicting no change", "least_change_taken_as_resolved": "0.95 eV"}, "conduction offset": {"bar": "missed, with a mean error in a change of 0.70 eV, against a bar of 0.35 and 1.42 for predicting no change", "least_change_taken_as_resolved": "0.95 eV"}}}, "known_limit": "Our DFT code often warns that a k-mesh, which is shifted off Γ, lacks the crystal's symmetry. For 107 bulk crystals with that warning, the HSE06 gaps were within 0.1 eV of VASP's. Its effect on the slabs is untested.", "warnings": ["Nothing tests how far the two crystals would react in time, or whether this interface could be grown. Other faces, endings or oxygen contents can give very different values."], "caution": "Some of these results are doubtful; see the notes after them.", "substrate": {"formula": "FeSe2", "space_group": "Pnnm", "lattice_lengths_A": [4.77, 5.745, 3.572], "face": "(101)", "cells_in_the_ending": 1, "outer_planes_before_relaxing": "Se₂, Fe₂ at 0.6 Å, Se₂ at 1.2 Å, Se₂ at 2.9 Å", "on_the_relaxed_bare_face": "each element's outermost atom lies at a depth of 0.0 Å for Se and 0.7 Å for Fe", "hse06_gap_eV": 1.55, "r2scan_rvv10_gap_without_spin_orbit_coupling_eV": 0.79, "spin_orbit_coupling_included": true, "bare_ionisation_energy_eV": 5.48, "bare_electron_affinity_eV": 3.92}, "film": {"formula": "InP", "space_group": "F-43m", "lattice_lengths_A": [5.886, 5.886, 5.886], "face": "(100)", "cells_in_the_ending": 2, "outer_planes_before_relaxing": "In, P₂ at 1.5 Å, In₂ at 2.9 Å", "on_the_relaxed_bare_face": "each element's outermost atom lies at a depth of 0.0 Å for In and 0.3 Å for P", "note": "The lattice lengths are the unstrained crystal's, and the bare levels the strained film's.", "hse06_gap_eV": 1.38, "r2scan_rvv10_gap_without_spin_orbit_coupling_eV": 1.06, "spin_orbit_coupling_included": true, "bare_ionisation_energy_eV": null, "bare_electron_affinity_eV": null}, "fit": "2 cells of InP(100) on 1 of FeSe₂(101), with [001] along [010], in 34.2 Å² and 80 atoms; the film is strained by +1.2% and −2.4% in the plane and +0.7% along its normal", "values": {"valence_offset_eV": -0.26, "conduction_offset_eV": -0.43, "work_of_separation_J_per_m2": null, "shortest_distance_across_A": 2.46, "interface_dipole_eV": null, "alignment": "staggered (type II), with the lower conduction edge in InP and the higher valence edge in FeSe₂"}, "standard_errors": {}, "definitions": {"valence_offset_eV": "The film's valence edge less the substrate's.", "conduction_offset_eV": "The film's conduction edge less the substrate's.", "work_of_separation_J_per_m2": "The energy to part the interface into two relaxed slabs, with the film still strained.", "shortest_distance_across_A": "The shortest distance between an atom of the substrate and one of the film.", "interface_dipole_eV": "How far joining raises the film's levels against the substrate's, from where a common vacuum level puts them."}, "search": ["FeSe₂ ends, before relaxing and in one cell of its face, in Se₂, Fe₂ at 0.6 Å, Se₂ at 1.2 Å, Se₂ at 2.9 Å", "InP(100) is made neutral by a partly filled outer plane, and ends, before relaxing and in 2 cells of its face, in In, P₂ at 1.5 Å, In₂ at 2.9 Å"], "other_endings": null, "bonding": "shortest distance across 2.46 Å (P–Fe, the film's atom first); contacts within 1.17 times their covalent radii and 0.7 Å of both atoms' shortest: P–Fe 5.8 per nm² at 2.46–2.71 Å, In–Fe 2.9 per nm² at 2.71 Å, In–Se 8.8 per nm² at 2.90–3.01 Å", "structure": {"cell_A": [[5.745, 0.0, 0.0], [0.0, 5.959, 0.0], [0.0, 0.0, 57.6]], "symbols": "Se Se Fe Fe Se Se Se Se Fe Fe Se Se Se Se Fe Fe Se Se Se Se Fe Fe Se Se Se Se Fe Fe Se Se Se Se Fe Fe Se Se Se Se Fe Fe Se Se Se Se Fe Fe Se Se In P P In In P P In In P P In In P P In In P P In In P P In In P P In In P P In", "substrate_atoms": 48, "positions_from_the_learned_potential_A": [[2.11, 2.13, 6.72], [0.75, 5.12, 6.71], [0.08, 2.99, 7.44], [2.79, 0.01, 7.44], [3.63, 3.77, 7.81], [4.98, 0.79, 7.81], [2.11, 0.09, 9.56], [0.76, 3.07, 9.56], [0.0, 0.93, 10.12], [2.87, 3.91, 10.12], [3.63, 1.74, 10.74], [4.99, 4.72, 10.74], [2.12, 3.93, 12.37], [0.75, 0.95, 12.37], [0.0, 4.74, 12.98], [2.87, 1.76, 12.98], [3.62, 5.56, 13.59], [4.99, 2.58, 13.59], [2.12, 1.79, 15.23], [0.75, 4.77, 15.23], [0.0, 2.6, 15.84], [2.87, 5.58, 15.84], [3.62, 3.42, 16.45], [4.99, 0.44, 16.45], [2.12, 5.61, 18.09], [0.75, 2.63, 18.09], [0.0, 0.46, 18.7], [2.87, 3.44, 18.7], [3.62, 1.28, 19.31], [4.99, 4.26, 19.31], [2.12, 3.47, 20.95], [0.75, 0.49, 20.95], [0.0, 4.28, 21.56], [2.87, 1.3, 21.56], [3.62, 5.1, 22.17], [4.99, 2.12, 22.17], [2.13, 1.32, 23.8], [0.75, 4.31, 23.81], [0.01, 2.13, 24.39], [2.87, 5.12, 24.43], [3.63, 2.96, 25.03], [5.0, 5.92, 25.05], [2.13, 5.19, 26.72], [0.79, 2.19, 26.6], [5.7, 0.0, 27.34], [2.98, 3.02, 27.31], [3.59, 0.82, 27.88], [5.12, 3.79, 27.88], [4.44, 4.96, 50.89], [2.78, 0.71, 50.66], [0.38, 3.27, 50.66], [4.45, 1.98, 49.12], [1.58, 4.97, 49.08], [3.03, 3.47, 47.61], [0.13, 0.5, 47.6], [4.45, 4.96, 46.13], [1.58, 1.98, 46.13], [3.01, 0.49, 44.65], [0.14, 3.47, 44.65], [4.45, 1.98, 43.17], [1.58, 4.96, 43.17], [3.01, 3.47, 41.69], [0.14, 0.49, 41.69], [4.45, 4.96, 40.21], [1.58, 1.98, 40.21], [3.01, 0.49, 38.72], [0.14, 3.47, 38.72], [4.45, 1.98, 37.24], [1.58, 4.96, 37.24], [3.01, 3.47, 35.76], [0.14, 0.49, 35.76], [4.45, 4.96, 34.28], [1.58, 1.98, 34.28], [3.02, 0.51, 32.82], [0.12, 3.44, 32.77], [4.38, 1.95, 31.23], [1.55, 5.03, 31.36], [3.25, 3.81, 29.82], [0.08, 0.34, 29.73], [1.38, 2.33, 29.41]], "relaxed_positions_A": [[2.11, 2.13, 6.72], [0.75, 5.12, 6.71], [0.08, 2.99, 7.44], [2.79, 0.01, 7.44], [3.63, 3.77, 7.81], [4.98, 0.79, 7.81], [2.11, 0.09, 9.56], [0.76, 3.07, 9.56], [0.0, 0.93, 10.12], [2.87, 3.91, 10.12], [3.63, 1.74, 10.74], [4.99, 4.72, 10.74], [2.12, 3.93, 12.37], [0.75, 0.95, 12.37], [0.0, 4.74, 12.98], [2.87, 1.76, 12.98], [3.62, 5.56, 13.59], [4.99, 2.58, 13.59], [2.12, 1.79, 15.23], [0.75, 4.77, 15.23], [0.0, 2.6, 15.84], [2.87, 5.58, 15.84], [3.62, 3.42, 16.45], [4.99, 0.44, 16.45], [2.12, 5.61, 18.09], [0.75, 2.63, 18.09], [0.0, 0.46, 18.7], [2.87, 3.44, 18.7], [3.62, 1.28, 19.31], [4.99, 4.26, 19.31], [2.12, 3.47, 20.95], [0.75, 0.49, 20.95], [0.0, 4.28, 21.56], [2.87, 1.3, 21.56], [3.62, 5.1, 22.17], [4.99, 2.12, 22.17], [2.13, 1.32, 23.8], [0.75, 4.31, 23.81], [0.01, 2.13, 24.39], [2.87, 5.12, 24.42], [3.63, 2.97, 25.03], [5.0, 5.93, 25.05], [2.13, 5.19, 26.72], [0.79, 2.2, 26.6], [5.7, 0.03, 27.32], [2.97, 3.03, 27.29], [3.59, 0.84, 27.87], [5.1, 3.8, 27.87], [4.41, 4.95, 50.91], [2.75, 0.7, 50.68], [0.35, 3.26, 50.68], [4.42, 1.98, 49.14], [1.55, 4.96, 49.1], [3.0, 3.47, 47.63], [0.1, 0.49, 47.62], [4.42, 4.96, 46.16], [1.55, 1.98, 46.16], [2.98, 0.49, 44.67], [0.11, 3.47, 44.67], [4.42, 1.98, 43.19], [1.55, 4.96, 43.19], [2.98, 3.47, 41.71], [0.11, 0.49, 41.71], [4.42, 4.96, 40.23], [1.55, 1.98, 40.23], [2.98, 0.49, 38.74], [0.11, 3.47, 38.74], [4.42, 1.98, 37.26], [1.55, 4.96, 37.26], [2.98, 3.47, 35.78], [0.11, 0.49, 35.78], [4.42, 4.96, 34.3], [1.55, 1.98, 34.3], [2.99, 0.51, 32.83], [0.09, 3.43, 32.8], [4.37, 1.94, 31.24], [1.53, 5.0, 31.38], [3.26, 3.84, 29.86], [0.07, 0.34, 29.75], [1.46, 2.28, 29.41]], "largest_force_eV_per_A": 0.02}, "notes_on_the_results": {"warnings": ["InP's bare levels, and so the dipole, are those of its partly filled plane, and may be far from a real surface's. So may the line-up, where the crystals hardly bond.", "The comparison with measurements ranked the pairs of endings by their works of separation less the learned potential's costs of cutting their faces, and wasn't repeated with this ranking.", "The comparison with measurements had no search of the whole zone, and took every spin–orbit shift from r²SCAN, so it doesn't test how the edges of FeSe₂ are found here."], "why_null": "Values of other_endings, bare_ionisation_energy_eV, bare_electron_affinity_eV, work_of_separation_J_per_m2 and interface_dipole_eV that aren't known to be sound are left out."}, "run_times": ["structure search with the learned potential PET-MAD and D3 (80 atoms): 167 s on 16 vCPUs (AMD EPYC).", "r²SCAN+rVV10 potentials and edges of a bulk crystal in our DFT code, 2 runs (2 to 6 atoms): 6 to 13 s each on 16 vCPUs (AMD EPYC, Intel Xeon).", "HSE06 band edges of a bulk crystal in our DFT code, 2 runs (2 to 6 atoms): 12 to 19 s each on 16 vCPUs (AMD EPYC, Intel Xeon).", "r²SCAN+rVV10 relaxation of a slab in our DFT code, 5 runs (32 to 80 atoms): 78 to 456 s each on 16 vCPUs (AMD EPYC, Intel Xeon).", "r²SCAN+rVV10 single point of a slab in our DFT code, 5 runs (32 to 80 atoms): 21 to 117 s each on 16 vCPUs (AMD EPYC).", "r²SCAN+rVV10 single points of two or three slabs that differ in their far faces, for the ranking, in our DFT code (32 to 36 atoms): 65 s on 16 vCPUs (Intel Xeon).", "HSE06 band edges of FeSe₂, at listed points and over the zone, in our DFT code (6 atoms): 11 s on 16 vCPUs (AMD EPYC).", "HSE06 band edges of InP, at listed points and over the zone, in our DFT code (2 atoms): 7 s on 16 vCPUs (AMD EPYC)."]}